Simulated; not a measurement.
{"reaction": "Ti(CH3)Cl3 + Si2H6 → Ti(SiH3)Cl3 + SiH3CH3", "what": "Silylation in the gas: CH3 on Ti changes places with SiH3 on the Si of Si2H6.", "about": "One reaction of two uncharged molecules in the gas. The first is a precursor for atomic layer or chemical vapour deposition, a fragment of one or the product of its earlier exchanges, and the other a co-reactant, etchant, by-product or radical that it may meet. Such reactions run where doses overlap, and are only analogues of those on a surface. The reaction was listed by rule, so the same pair may react faster in another way, and its molecules may never have been made. Each is taken as a monomer, though some, such as BH3 and many of Al's, dimerise. Formulas show which atoms are joined, and no multiple bonds.", "method": {"program": "PySCF 2.15.1, in Gaussian basis sets with density fitting. Elements beyond Kr have scalar-relativistic core potentials, and lighter ones no relativity.", "search": "The learned potential OrbMol-v2 searched each molecule's shapes, conformers and spins. It sought the path from random guesses with the bonds half made, and by drawing the free molecules together, and followed each saddle down on both sides. Isomers of one complex are taken to interconvert freely.", "structures": "The lowest few forms of each molecule and the lowest path's saddles were relaxed in ωB97X-D3(BJ), in def2-TZVP with def2-SVP on C and H. So were that path's intermediates, and the reactants' complex and the deepest one where the potential binds them by over 34 kJ/mol, in one whole spin. That functional also gave the harmonic vibrations (by finite differences), the dipoles, the Mayer bond orders and the Hirshfeld charges, whose free atoms are spherical, spin-restricted Hartree–Fock ones.", "energies": "Single points on those structures in def2-TZVPD, with no counterpoise correction. ωB97M-V is the main method, and each molecule has the spin that is lowest in it. Open shells are unrestricted, and so is a singlet saddle, pair's complex or molecule with a partly filled d shell, where ωB97X-D3(BJ) finds that lower. Those states were tested for stability only in that functional, from which the others start. The d⁰ molecules of Cr, Ru and Os were tested too, unless a doubt says otherwise, but are taken as open shells only where all four functionals prefer that by 8 kJ/mol or more, since exact exchange favours it. Other singlet molecules are restricted and untested. r²SCAN has no exact exchange, and usually puts barriers too low. Spin–orbit coupling is left out, but for the levels of free O, OH and halogen atoms, which are from separate first-order PBE0 runs in our DFT code.", "CCSD(T)": "On restricted Hartree–Fock orbitals with a frozen core, in def2-TZVPP, plus MP2's change on going to def2-QZVPP. It isn't extrapolated to a complete basis. Transition metals' outer s and p shells, and the d shells of Ga to Br and In to I, are correlated in these valence bases with no counterpoise correction, which overbinds their saddles and complexes (by up to 26 kJ/mol, or 39%, in a few tests in MP2).", "thermal_terms": "Ideal gases at 1 bar, of rigid rotors with unscaled harmonic vibrations, each in one conformer. The entropy of modes under about 100 cm⁻¹ is damped by Grimme's formula. All the methods share these terms.", "rates": "Transition-state theory from the free reactants over each saddle, with Eckart's tunnelling. That is in series with their meeting, as hard spheres 5 Å across, and with the products' parting, by detailed balance with such a meeting (or for a single product, with its falling apart at kT/h). They're forward rates, in the limit of high pressure, with any complex in a steady state. An error of 10 kJ/mol changes one eightfold at 300 °C. The shared entropies' error can be tenfold too, and isn't in the spread."}, "known_errors": ["Against measurements on small molecules, ωB97M-V missed three of our five marks. Its reaction enthalpies are off by 7 kJ/mol on average (8%) in 27 cases with no transition metal, which passed, and by 20 (24%) in 14 with one, which missed. Its 16 rates of abstraction are off threefold on average, which passed. Its 12 other rates are off twentyfold, and their changes between like cases by 106%, which missed. The worst are its only two of transition metals: Ti(NMe2)4 with NH3 is ten million times too slow, for no known reason, and Fe(CO)4 with H2, which changes spin, 20,000 times too fast. Its 20 activation energies are off by 7 kJ/mol (42%), which missed. In that order CCSD(T), which lacks that Ti case, is off by 6%, 16%, elevenfold, eightfold and 21%. Four more cases have no calculated rate. Nearly all the rates are of silanes and germanes, and none is of Mo, W, Ru, Rh or Ir, nor of an exchange between centres, a silylation, an addition to an oxo or a transfer of O.", "In 47 random cases with a rate, most of them small, a separate search from other random starts gave one over ten times higher in 1 (2%), by 300,000 times, and over ten times lower in 2.", "DFT refines only the potential's lowest saddle for a stage, unless that fails. "], "molecules": {"Ti(CH3)Cl3": {"spin": "singlet", "reacting_bonds": ["Ti–C 2.01 Å, order 1.20"], "dipole_D": 1.74, "symmetry_number": 3}, "Si2H6": {"spin": "singlet", "reacting_bonds": ["Si–Si 2.33 Å, order 0.95"], "charges_e": ["Si +0.20"], "dipole_D": 0.0, "symmetry_number": 6}, "Ti(SiH3)Cl3": {"spin": "singlet", "reacting_bonds": ["Ti–Si 2.51 Å, order 0.97"], "dipole_D": 0.35, "symmetry_number": 3}, "SiH3CH3": {"spin": "singlet", "reacting_bonds": ["Si–C 1.87 Å, order 1.10"], "charges_e": ["Si +0.31"], "dipole_D": 0.83, "symmetry_number": 3}}, "reaction_enthalpy_at_298_K_kJ_mol": {"ωB97M-V": -2.9, "PW6B95-D3(BJ)": 1.6, "PBE0-D3(BJ)": 6.3, "r²SCAN-D4": 12.3, "CCSD(T)": 2.3, "range": "15.2 kJ/mol, of values near zero", "signs": "differ"}, "of_which_zero_point_kJ_mol": 4.5, "reaction_entropy_at_298_K_J_mol_K": 0.8, "ωB97M-V_reaction_free_energy_at_1_bar_kJ_mol": {"100 °C": -2.6, "200 °C": -1.7, "300 °C": -0.6, "400 °C": 0.7}, "paths": [{"whole_spin": "singlet", "tries": 152, "path": "The lowest found. A lower one may exist.", "stages": [{"imaginary_mode_cm-1": "364i", "enthalpy_over_the_free_reactants_at_298_K_kJ_mol": {"ωB97M-V": 152.1, "PW6B95-D3(BJ)": 124.0, "PBE0-D3(BJ)": 126.1, "r²SCAN-D4": 135.2, "CCSD(T)": 147.4, "range": "28.1 kJ/mol, 21% of their mean size", "signs": "agree"}, "of_which_zero_point_kJ_mol": 13.2, "entropy_at_298_K_J_mol_K": -187.9, "parting": ["Ti–C 2.26 Å, order 0.63", "Si–Si 2.46 Å, order 0.58"], "forming": ["Ti–Si 2.74 Å, order 0.47", "Si–C 2.17 Å, order 0.54"], "other_bonds_between_the_two": ["Ti–Si 2.52 Å, order 0.58", "Ti–H 2.07 Å, order 0.21"], "charge_on_the_first_reactants_atoms_e": -0.12, "structure_Å": "Ti 0.00 0.00 0.00; C -0.83 -0.28 -2.08; H -1.62 0.29 -1.55; H -1.38 -1.08 -2.59; H -0.38 0.39 -2.83; Cl 1.08 1.83 -0.60; Cl -1.84 0.77 0.95; Cl 1.13 -0.76 1.76; Si -0.63 -2.67 0.08; H 0.23 -3.56 0.86; H -1.28 -3.42 -1.04; H -1.74 -2.08 0.87; Si 0.76 -1.70 -1.70; H 0.91 -1.66 -3.17; H 1.39 -3.03 -1.38; H 1.66 -0.70 -1.01"}]}], "rates": {"°C": [100, 200, 300, 400], "log10_rate_constant_cm3_per_molecule_and_s": {"ωB97M-V": [-37.5, -32.8, -29.8, -27.6], "PW6B95-D3(BJ)": [-33.6, -29.8, -27.2, -25.4], "PBE0-D3(BJ)": [-33.9, -30.0, -27.4, -25.6], "r²SCAN-D4": [-35.1, -31.0, -28.2, -26.3], "CCSD(T)": [-36.8, -32.3, -29.4, -27.3], "range": [3.9, 3.0, 2.6, 2.2]}, "ωB97M-V_log10_chance_per_collision": [-28.0, -23.4, -20.4, -18.3], "ωB97M-V_limited_at_300_°C_by": "a saddle", "ωB97M-V_tunnelling_factor_at_the_highest_saddle": [1.1, 1.1, 1.0, 1.0]}, "doubts": ["Some of these results are doubtful; see the notes after them."], "notes_on_the_results": {"doubts": ["DFT didn't confirm the potential's lowest saddle for a stage of the singlet path, so the one given is from its next, which was up to 39 kJ/mol higher."]}, "run_times": ["search over shapes, conformers and spins, with the learned potential OrbMol-v2, 4 runs (8 atoms): 14 to 35 s each on 4 vCPUs (AMD EPYC, Intel Xeon).", "ωB97X-D3(BJ) relaxations and vibrations, and single points in four functionals, in PySCF, 2 runs (8 atoms): 225 to 237 s each on 8 vCPUs (AMD EPYC).", "ωB97X-D3(BJ) relaxations and vibrations, and single points in four functionals, in PySCF, 2 runs (8 atoms): 60 to 72 s each on 4 vCPUs (AMD EPYC).", "search for a reaction's path, with the learned potential OrbMol-v2, 2 runs (16 atoms): 407 to 492 s each on 16 vCPUs (AMD EPYC).", "ωB97X-D3(BJ) saddle search and vibrations, and single points in four functionals, in PySCF (16 atoms): 5,410 s on 8 vCPUs (AMD EPYC).", "CCSD(T) in a triple-zeta basis, and MP2 in that and a quadruple-zeta one, in PySCF (16 atoms): 2,632 s on 32 vCPUs (AMD EPYC).", "CCSD(T) in a triple-zeta basis, and MP2 in that and a quadruple-zeta one, in PySCF, 2 runs (8 atoms): 796 to 924 s each on 8 vCPUs (AMD EPYC).", "CCSD(T) in a triple-zeta basis, and MP2 in that and a quadruple-zeta one, in PySCF, 2 runs (8 atoms): 39 to 59 s each on 4 vCPUs (AMD EPYC)."]}